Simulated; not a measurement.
{"title": "Ar dissolved in Pd, between its sites and at its vacancies", "series": ["Ar in elemental metals, at vacancies", "Ar in elemental metals, between the sites", "Light impurities in Pd, at vacancies", "Light impurities in Pd, between the sites"], "method": "Plane-wave PAW DFT in VASP 6.6.1, in a neutral periodic cell of the ideal crystal, of fixed size, with no spin–orbit coupling. The supercells have no spin, though PBEsol tested the guest's main structures for a moment. The learned potentials PET-OMat-S 1.0 and PET-MAD-S 1.6 proposed structures and shaped the optimiser's steps, and give none of the values. r²SCAN relaxed them with quicker settings: a coarse 2×2×2 k-mesh, a smearing of 0.2 eV, a cutoff of 400 eV, and softer PAW datasets, some with fewer semicore shells. Those also gave the guest's force constants, by central differences with the host held still. Its final energies are single points at 500 eV, with the recommended or harder datasets, on a 5×5×5 mesh in the coarse mesh's density (Harris's energy), extrapolated from a smearing of 0.1 eV to none. For those each structure was given any symmetry that it had within 0.1 Å, and stretched to those datasets' lattice, which was relaxed at 800 eV. r²SCAN+rVV10, PBEsol and RPBE gave single points at those structures on the coarse mesh, stretched to each one's own lattice (for r²SCAN+rVV10 only to first order, by the pressure), and take r²SCAN's correction for the mesh and its force constants. Each relaxed its own gases and elements.", "search": "Each potential relaxed the guest from starts all over the crystal and within 2.8 Å of each vacancy, and shook the lowest forms. r²SCAN screened the unlike low ones by single points, and relaxed the likeliest. A lower form can be missed, and the guest meets no other defect or guest. Twenty random cases were searched again, harder and from another seed but with the same potentials. They gave no lower interstitial, and one trap that was 0.04 eV lower. ", "definitions": "A solution energy is that of putting one guest atom in the crystal, in the lowest form found, and is positive where that costs energy. It's static unless it has the zero-point energies, of the guest and the gas alone. At a vacancy the guest may take the empty site or lie beside it, and the removed atom joins the host. A binding energy is that gained when an interstitial guest meets a vacancy that is already there. A solubility is the guests per host atom in equilibrium with 1 bar of each named gas, for an ideal gas and guests that don't meet. Above about −2 it only says how far the guest's activity must fall for the solution to be dilute, and any compound that the guest forms with the host would cap it. Values at a temperature count the guest's own harmonic vibrations and its equivalent places, but not the host's vibrations, expansion, melting or changes of phase, which can be worth a decade or two. A relaxation volume is the defect's swelling of the crystal at a fixed shape: the rise in the cell's pressure times its volume, over the bulk modulus for an even scaling of the perfect crystal. A free crystal's can differ much where the crystal is anisotropic or its atoms shift under pressure, and a small one even in sign. The strain energy is roughly what the even swelling would release, and hasn't been taken off.", "known_errors": "We found no sound measurement for this sort of guest and host, so these values are unchecked. In tests, a still finer mesh moved solution and binding energies by up to 0.07 eV (6%) in eight cases, harder datasets at 600 eV by up to 0.04 eV (1%) in six, and a self-consistent density moved five solution energies by up to 0.03 eV (1%). Seventeen metals' vacancies were within 3% of a second program's. The fine mesh's own correction can be 0.6 eV (20 to 60%), so the other methods, which borrow it, aren't wholly independent. The cell's size wasn't tested. Relaxation volumes come from the coarse mesh, and were up to 12% off for five interstitials, and probably about 20% for copper's vacancy, though one doubtful test gave 50%.", "doubts": ["With spin, r²SCAN makes this crystal ferromagnetic, though PBEsol doesn't. These runs leave that out.", "Some of these results are doubtful; see the notes after them."], "host": {"name": "Pd", "structure": "face-centred cubic", "space_group": "Fm-3m (225)", "r²SCAN lattice constants, Å": [3.915, 3.915, 3.915], "r²SCAN bulk modulus, under a uniform stretch with no relaxation, GPa": 184, "supercell": "108 sites, about 12 Å or more from their images"}, "forms": {"as an interstitial": {"solution energy, eV": {"from Ar gas": {"static": {"r²SCAN": 8.36, "r²SCAN+rVV10": 8.51, "PBEsol": 9.08, "RPBE": 8.2}, "with zero-point energies": {"r²SCAN": 8.39, "r²SCAN+rVV10": 8.54, "PBEsol": 9.12, "RPBE": 8.23}}}, "agreement": "r²SCAN, r²SCAN+rVV10, PBEsol and RPBE put the static solution energy from Ar gas from 8.20 to 9.08 eV, a spread of 11% of r²SCAN's value.", "log₁₀ of the solubility in this form": {"under Ar": {"100 °C": {"r²SCAN": -118.6, "r²SCAN+rVV10": -120.5, "PBEsol": -128.9, "RPBE": -116.4}, "400 °C": {"r²SCAN": -68.0, "r²SCAN+rVV10": -69.1, "PBEsol": -74.0, "RPBE": -66.8}, "800 °C": {"r²SCAN": -44.5, "r²SCAN+rVV10": -45.2, "PBEsol": -48.4, "RPBE": -43.8}}}, "r²SCAN's lowest form": {"form": "The guest is on a site of Pd, 0.05 Å from its centre. Site with no atom of its own within 0.7 Å: Pd (2.7 Å from the guest). An atom of Pd (3.0 Å from the guest) lies off the sites, or shares one. An atom of Pd (3.0 Å from the guest) lies off the sites, or shares one.", "guest's nearest atoms' distances, Å": {"Pd": [2.87, 2.88, 2.88, 2.89, 2.89, 2.89, 2.89, 2.95, 2.95, 2.95, 2.95, 2.97, 2.97]}, "guest's Bader charge, e": -0.06, "guest's Bader volume, Å³": 15.3, "quanta of the guest's vibrations, meV": [20, 22, 22], "relaxation volume, Å³": 39.1, "strain energy of the fixed cell, eV": 0.54, "atoms around the guest (x y z from it, Å)": "Pd 0.00 2.03 2.03; Pd 0.00 2.09 -1.99; Pd 0.00 -1.99 2.09; Pd 2.02 0.07 2.07; Pd -2.02 0.07 2.07; Pd 2.02 2.07 0.07; Pd -2.02 2.07 0.07; Pd 2.13 0.34 -2.00; Pd -2.13 0.34 -2.00; Pd 2.13 -2.00 0.34; Pd -2.13 -2.00 0.34; Pd 1.17 -1.93 -1.93; Pd -1.17 -1.93 -1.93"}, "other low forms": [{"static energy over that form, eV": {"r²SCAN": 0.06, "r²SCAN+rVV10": 0.07, "PBEsol": 0.11, "RPBE": 0.08}, "in r²SCAN": {"form": "The guest is on a site of Pd, 0.06 Å from its centre. An atom of Pd (3.0 Å from the guest) lies off the sites, or shares one.", "guest's nearest atoms' distances, Å": {"Pd": [2.88, 2.88, 2.88, 2.9, 2.9, 2.9, 2.9, 2.9, 2.9, 2.93, 2.93, 2.93, 3.03]}, "guest's Bader charge, e": -0.06, "guest's Bader volume, Å³": 15.3, "quanta of the guest's vibrations, meV": [22, 22, 23], "relaxation volume, Å³": 39.5, "strain energy of the fixed cell, eV": 0.55, "atoms around the guest (x y z from it, Å)": "Pd 2.04 0.05 2.04; Pd 0.05 2.04 2.04; Pd 2.04 2.04 0.05; Pd 0.12 -1.99 2.11; Pd -1.99 0.12 2.11; Pd 2.11 -1.99 0.12; Pd -1.99 2.11 0.12; Pd 2.11 0.12 -1.99; Pd 0.12 2.11 -1.99; Pd -2.03 -2.03 0.61; Pd 0.61 -2.03 -2.03; Pd -2.03 0.61 -2.03; Pd -1.75 -1.75 -1.75"}}, {"static energy over that form, eV": {"r²SCAN": 0.08, "r²SCAN+rVV10": 0.0, "PBEsol": -0.18, "RPBE": 0.26}, "in r²SCAN": {"form": "The guest lies 1.38 Å from the nearest site, which is one of Pd. Sites with no atom of their own within 0.7 Å: Pd (1.4 Å from the guest), Pd (1.4 Å from the guest). An atom of Pd (2.2 Å from the guest) lies off the sites, or shares one. An atom of Pd (2.2 Å from the guest) lies off the sites, or shares one.", "guest's nearest atoms' distances, Å": {"Pd": [2.22, 2.22, 2.6, 2.6, 2.6, 2.6]}, "guest's Bader charge, e": -0.08, "guest's Bader volume, Å³": 13.0, "quanta of the guest's vibrations, meV": [19, 21, 49], "relaxation volume, Å³": 33.5, "strain energy of the fixed cell, eV": 0.4, "atoms around the guest (x y z from it, Å)": "Pd 1.57 -1.57 0.00; Pd -1.57 1.57 0.00; Pd 1.06 1.06 -2.13; Pd -1.06 -1.06 -2.13; Pd 1.06 1.06 2.13; Pd -1.06 -1.06 2.13; Pd -2.97 -0.98 0.00; Pd 2.97 0.98 0.00; Pd 0.98 2.97 0.00; Pd -0.98 -2.97 0.00"}}]}, "at a vacancy": {"lone vacancy's formation energy, eV": {"r²SCAN": 1.2, "r²SCAN+rVV10": 1.35, "PBEsol": 1.44, "RPBE": 1.02}, "solution energy, with the making of the vacancy, eV": {"from Ar gas": {"static": {"r²SCAN": 4.6, "r²SCAN+rVV10": 4.55, "PBEsol": 4.85, "RPBE": 4.77}, "with zero-point energies": {"r²SCAN": 4.64, "r²SCAN+rVV10": 4.58, "PBEsol": 4.89, "RPBE": 4.8}}}, "binding energy, eV": {"static": {"r²SCAN": 4.96, "r²SCAN+rVV10": 5.31, "PBEsol": 5.67, "RPBE": 4.45}, "with zero-point energies": {"r²SCAN": 4.95, "r²SCAN+rVV10": 5.31, "PBEsol": 5.68, "RPBE": 4.45}}, "agreement": "r²SCAN, r²SCAN+rVV10, PBEsol and RPBE put the static binding energy from 4.45 to 5.67 eV, a spread of 25% of r²SCAN's value.", "log₁₀ of the vacancies per host atom that would trap half of the guests": {"100 °C": {"r²SCAN": -65.7, "r²SCAN+rVV10": -70.4, "PBEsol": -75.9, "RPBE": -58.9}, "400 °C": {"r²SCAN": -35.8, "r²SCAN+rVV10": -38.4, "PBEsol": -41.7, "RPBE": -32.1}, "800 °C": {"r²SCAN": -21.9, "r²SCAN+rVV10": -23.6, "PBEsol": -25.8, "RPBE": -19.6}}, "log₁₀ of the solubility in this form, with vacancies in equilibrium": {"under Ar": {"100 °C": {"r²SCAN": -69.1, "r²SCAN+rVV10": -68.3, "PBEsol": -72.4, "RPBE": -71.3}, "400 °C": {"r²SCAN": -41.2, "r²SCAN+rVV10": -40.8, "PBEsol": -43.1, "RPBE": -42.4}, "800 °C": {"r²SCAN": -28.2, "r²SCAN+rVV10": -28.0, "PBEsol": -29.4, "RPBE": -29.0}}}, "in r²SCAN": {"form": "The guest is on a site of Pd, 0.0 Å from its centre.", "guest's nearest atoms' distances, Å": {"Pd": [2.84, 2.84, 2.84, 2.84, 2.84, 2.84, 2.84, 2.84, 2.84, 2.84, 2.84, 2.84]}, "guest's Bader charge, e": -0.07, "guest's Bader volume, Å³": 14.7, "quanta of the guest's vibrations, meV": [24, 24, 24], "relaxation volume, Å³": 8.7, "strain energy of the fixed cell, eV": 0.03, "atoms around the guest (x y z from it, Å)": "Pd -2.01 -2.01 0.00; Pd -2.01 2.01 0.00; Pd 2.01 -2.01 0.00; Pd 2.01 2.01 0.00; Pd 0.00 -2.01 -2.01; Pd 0.00 2.01 -2.01; Pd -2.01 0.00 -2.01; Pd 2.01 0.00 -2.01; Pd 0.00 -2.01 2.01; Pd 0.00 2.01 2.01; Pd -2.01 0.00 2.01; Pd 2.01 0.00 2.01"}}}, "notes_on_the_results": {"doubts": ["The fixed cell holds 0.54 eV of strain with the lowest interstitial, and in a larger one its energy would probably be lower by half of that or more."]}, "run_times": ["a perfect crystal, relaxed in r²SCAN in VASP, 3 runs (1 atoms): 55 to 82 s each on 32 vCPUs (AMD EPYC).", "a perfect crystal, relaxed in PBEsol in VASP, 2 runs (1 atoms): 44 to 87 s each on 32 vCPUs (AMD EPYC).", "a perfect crystal, relaxed in RPBE in VASP, 2 runs (1 atoms): 51 to 67 s each on 32 vCPUs (AMD EPYC).", "a perfect crystal, relaxed in r²SCAN+rVV10 in VASP, 2 runs (1 atoms): 38 to 64 s each on 32 vCPUs (AMD EPYC).", "a reference gas, relaxed in r²SCAN in VASP, with its vibrations (1 atoms): 55 s on 16 vCPUs (AMD EPYC).", "a reference gas, relaxed in PBEsol in VASP, with its vibrations (1 atoms): 25 s on 16 vCPUs (Intel Xeon).", "a reference gas, relaxed in RPBE in VASP, with its vibrations (1 atoms): 31 s on 16 vCPUs (AMD EPYC).", "a reference gas, relaxed in r²SCAN+rVV10 in VASP, with its vibrations (1 atoms): 80 s on 16 vCPUs (Intel Xeon).", "single points in r²SCAN and r²SCAN+rVV10 in VASP, with Bader charges by critic2, and r²SCAN's levels on the fine mesh, 8 runs (107 to 109 atoms): 2,516 to 9,319 s each on 32 vCPUs (AMD EPYC, Intel Xeon).", "a PBEsol single point in VASP, on the coarse mesh, 8 runs (107 to 109 atoms): 579 to 1,103 s each on 16 vCPUs (AMD EPYC, Intel Xeon).", "a RPBE single point in VASP, on the coarse mesh, 8 runs (107 to 109 atoms): 672 to 1,617 s each on 16 vCPUs (AMD EPYC, Intel Xeon).", "a search for forms and paths with the learned potential PET-OMat-S 1.0, which only proposes structures (109 atoms): 254 s on 8 vCPUs (AMD EPYC).", "a search for forms and paths with the learned potential PET-MAD-S 1.6, which only proposes structures (109 atoms): 854 s on 8 vCPUs (AMD EPYC).", "the choice of the next runs, with any further paths from the learned potential PET-OMat-S 1.0, 14 runs: 3 to 60 s each on 4 vCPUs (AMD EPYC, Intel Xeon).", "a r²SCAN single point in VASP, to screen a proposed structure, 27 runs (109 atoms): 789 to 2,200 s each on 16 vCPUs (AMD EPYC, Intel Xeon).", "a r²SCAN relaxation in VASP, with the guest's force constants, 4 runs (108 to 109 atoms): 2,318 to 4,500 s each on 32 vCPUs (AMD EPYC, Intel Xeon).", "a r²SCAN search for a saddle in VASP, with the guest's force constants and a descent to its ends, 3 runs (109 atoms): 4,286 to 6,210 s each on 32 vCPUs (AMD EPYC, Intel Xeon).", "a r²SCAN search for a saddle in VASP, from an elastic band, with the guest's force constants and a descent to its ends, 3 runs (109 atoms): 15,970 to 24,479 s each on 32 vCPUs (AMD EPYC).", "PBEsol single points in VASP, with and without spin, 3 runs (108 to 109 atoms): 2,144 to 2,383 s each on 16 vCPUs (AMD EPYC, Intel Xeon).", "a search for single sites' forms with the learned potential PET-MAD-S 1.6, which only proposes structures (107 atoms): 170 s on 4 vCPUs (AMD EPYC).", "a search for single sites' forms with the learned potential PET-OMat-S 1.0, which only proposes structures (107 atoms): 77 s on 4 vCPUs (AMD EPYC).", "a r²SCAN relaxation in VASP (107 atoms): 1,907 s on 32 vCPUs (AMD EPYC).", "a search for the guest's forms at a vacancy with the learned potential PET-OMat-S 1.0, which only proposes structures (108 atoms): 78 s on 8 vCPUs (Intel Xeon).", "a search for the guest's forms at a vacancy with the learned potential PET-MAD-S 1.6, which only proposes structures (108 atoms): 154 s on 8 vCPUs (Intel Xeon)."]}